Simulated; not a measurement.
{"film": "amorphous In–Ga–Zn oxide (In:Ga:Zn = 5:1:3)", "defect": "one added O", "series": "Added O atoms in amorphous In–Ga–Zn oxide (In:Ga:Zn = 5:1:3), from site to site", "method": "Plane-wave PAW DFT in our DFT code, at the one k-point (¼, ¼, ¼) and at the film's own fixed lattice. r²SCAN found the structures, with the middle of a smooth cutoff at 330 eV in the searches and then at 540 eV. HSE06, DD-PBE0 and HISS are single points at those structures, at 510 eV. DD-PBE0 has 1/ε∞ = 0.255 of exact exchange, by the film's calculated ε∞, and HISS is a double range-separated hybrid. An even number of electrons was relaxed without spin, and then tested for a lower magnetic state in r²SCAN, but in the hybrids only at a peroxide's saddles with a narrow gap. \"HSE06, relaxed\" is no single point, but has each structure converged again in HSE06. At each charge DFT relaxed starting structures about the site. Where a first round of those gave a form of the wanted sort, with an even number of electrons, a learned potential proposed more. The lowest form of that sort was taken, which needn't be the lowest in the cell. Where hops were searched, it then settled, step by step, into any lower minimum that it reaches with its charge kept, either over less than 0.2 eV or, if that minimum is no hop away, by a way no higher than its lowest hop. The film wasn't annealed about it. At −2 the added O is an oxide ion like the rest, and is taken to be the one that is left over when all O are matched to the perfect film's sites by the least movement. At 0 two O are bonded, as a peroxide. The first starts lay within about 3.5 Å of the chosen O, and were followed wherever they relaxed to. The charge −1, which has one hole within 4.2 Å of the added O, was searched from their forms. A single hole counts as trapped if two atoms have at least 0.45 of its spin in r²SCAN, by Hirshfeld's moments. r²SCAN tends to spread a hole, and to distort the film too little about it. It may find none where a hybrid would, and the hybrids' single points may bind one too weakly. That, or a missed form, would make the correlation energy U too low. So a hole was also relaxed in HSE06 directly, with the metals pushed back from one O near the defect, and the spin set there. It began from r²SCAN's lowest minimum, or from the form with no hole, and r²SCAN's starts may include its result. In \"HSE06, relaxed\", levels and comparisons between sites take the lower of the two forms, unless that hole went over 4.2 Å away. Where it's over 0.1 eV the lower, those comparisons leave out the other methods' values that involve this charge, as a film's means always do. They leave out those values in every method where HSE06's hole didn't stay at the defect, and r²SCAN's lies over 0.2 eV above one that spread or went elsewhere. A hop moves the defect by over 1.5 Å, or changes which anions are bonded to each other. It keeps its charge all the way, and in r²SCAN has a barrier back of at least 0.15 eV. Ways on which the charge leaves for a band weren't aimed at, and don't count. An oxide ion often moves by pushing on the next, so any O within 3 Å of it may make that move. But where the spare's own place moves no more than 1.5 Å, it's called a rearrangement, and isn't ranked among the ion's hops. A peroxide's paths were searched without spin, so a lower one on which its two holes part would be missed. A hop's barrier is r²SCAN's highest saddle over the start, with no zero-point energy or correction for images. Where it has several, those within 0.1 eV of that one were tested too, and some lower ones, as where its prefactor is large. So was every saddle at which a peroxide's bond is over 1.6 Å long, or shared with a third O, as the hybrids raise those. Its rate adds the waiting time over any of them that lengthens the wait by a quarter or more in some method. An untested one may still be the slowest. A rate is along that one way, and counts no time in any minimum but the start. A hop's end may fall further. A single hop may be undone, so these aren't the activation energies of diffusion. Climbing-image nudged elastic bands (NEBs) ran towards the likeliest neighbouring minima. A saddle was sought at each hump, and any that converged was relaxed down both sides, until saddles, or NEBs with no hump, joined the two ends, or a few rounds had run. The lowest hops found are given, with each sort of end in turn. Rates are from harmonic transition-state theory with quantum modes and no thermal expansion, times Skodje and Truhlar's tunnelling factor for a parabolic barrier. A prefactor is one saddle's rate divided by exp(−barrier/kT), so it includes the zero-point energy, which the barrier leaves out. Every method's rate has r²SCAN's prefactor, in which any other mode within 15 cm⁻¹ of zero counts as 15. The modes are the whole cell's, at the lower cutoff. Structures and charges are r²SCAN's. A way that was still unjoined after a few rounds of NEBs was dropped, unless those put it under every joined hop, in which case more were run. In, Ga and Zn count as bonded to O, F or N within 2.65, 2.35 and 2.5 Å, and to Cl within 0.35 more. Two anions are bonded within 2.1 Å, or 2.3 with Cl. A metal's count of O leaves out an added O₂. Its bond to O is broken or made if it passes that length by 0.15 Å on both sides.", "film's_making": "The film is modelled by 6 cubic, periodic and stoichiometric cells of 168 atoms, with no surface and no hydrogen of their own. A learned potential cooled each from a melt, at 10 K/ps from 1,900 to 700 K, at no pressure. 2 more of this film's cells were dropped for beginning to crystallise. r²SCAN relaxed the cells to zero pressure, though a cube keeps a shear stress of about 1 GPa, and aged them: it put a vacancy (neutral, and +2) or a proton at each O, or a hydride beside each metal atom, relaxed, undid that and relaxed again, and kept any form that was over 0.04 eV lower with no O–O or metal–metal bond. A wider search can still find lower ones. A sputtered or ALD film isn't made so, and its structure may differ.", "known_errors": "At 14 sites of seven such defects in two compositions, r²SCAN's search was repeated with about twice the starts and paths. Two, of F and Cl in an O's place, found lower starts and hadn't ended. Of the others' 14 lowest barriers, eight stayed within 0.05 eV, and six fell, by 3 to 23%, so a lower hop is often missed. Converged again in cells four times as large, in r²SCAN at the lower cutoff, 13 barriers moved by 0.06 eV (root mean square; 4% of their mean), and one of them by about 20%. Another, which moves 26 atoms, didn't converge there. At the same structures, 94 r²SCAN barriers, none of them O₂'s, differed in VASP by 0.05 eV (root mean square; 4% of their mean), and the oxide ion's by 9%. Against the RPA at the same structures, 131 barriers of F, Cl, N₂ and the oxide ion differed by 8% in r²SCAN, 4% in HSE06, 5% in DD-PBE0 and 14% in HISS (root mean squares, over their mean of 1.3 eV). But 31 of a peroxide were on average 5% under the RPA's in r²SCAN, and 28% over it in HSE06, 33% in DD-PBE0 and 55% in HISS. These defects' prefactors weren't tested, and nor was the harmonic approximation.", "lab_check": "We know of no measured barrier or rate that is surely this defect's, so these values are unchecked.", "cell": {"atoms": "In40 Ga8 Zn24 O96", "side_Å": 12.89, "film's_density_g/cm³": 6.31}, "site": "cell 6, site 122, an O that was chosen at random, apart from its cell's others", "charges": [{"charge": "−2", "start": {"it_is": "an oxide ion", "its_anions": [{"atom": "O", "its_metals_(and_how_many_O_each_has)": "Zn at 2.01 Å (6 O), In at 2.16 Å (6 O), In at 2.19 Å (6 O), In at 2.24 Å (6 O)", "Bader_charge_e": -1.3}]}, "other_charges'_lowest_forms,_with_electrons_at_the_conduction_edge": {"0": {"away_Å": 5.2, "over_this_start,_with_that_move_but_no_barrier_eV": {"r²SCAN": 0.9, "HSE06": 1.01, "DD-PBE0": 1.65, "HISS": 1.85, "HSE06, relaxed": 1.04}}, "−1": {"away_Å": 0.2, "over_this_start,_with_that_move_but_no_barrier_eV": {"HSE06, relaxed": 0.72}}}, "search": "43 relaxations at neighbouring places, 24 NEBs and 28 saddles, some of which may be the same", "hops": [{"hop": "the spare oxide ion moves on", "the_spare's_place_moves,_whichever_O_takes_it,_by_Å": 1.56, "saddles_on_the_way": 1, "film's_change": {"furthest_move": "O by 1.56 Å", "move_over_0.5_Å": "8 O and 1 In", "bonds_broken": "5 In–O, 1 Ga–O and 2 Zn–O", "bonds_made": "6 In–O and 2 Zn–O"}, "saddle": {"its_unstable_mode_moves_most": "O", "moving_O's_metals": "Zn at 2.00 Å (5 O), In at 2.12 Å (5 O), In at 2.24 Å (6 O), Zn at 2.33 Å (5 O)", "atoms_within_3.5_Å_of_the_moving_O_xyz": "O 0.00 0.00 0.00; Zn -1.91 -0.49 0.34; In 0.23 0.32 2.08; In 1.61 -0.43 -1.49; Zn 0.50 2.20 -0.55; O 0.27 1.14 -2.26; O -0.51 -1.72 2.02; O 1.52 1.90 1.36; O -2.15 1.52 1.36; O 1.82 -2.31 -0.39; In -1.34 -0.34 -2.76; In -0.08 -3.10 0.33; O -2.87 0.31 -1.30; O -2.03 -2.49 -0.24; O 3.27 0.61 -0.81; O 0.49 -1.47 -3.11", "imaginary_wavenumber_cm⁻¹": 69}, "end": {"it_is": "an oxide ion", "its_anions": [{"atom": "O", "its_metals_(and_how_many_O_each_has)": "Zn at 2.03 Å (5 O), Zn at 2.04 Å (4 O), In at 2.12 Å (5 O), In at 2.25 Å (6 O)", "Bader_charge_e": -1.28}]}, "end_over_the_start_eV": {"r²SCAN": 0.42, "HSE06": 0.4, "DD-PBE0": 0.39, "HISS": 0.35, "HSE06, relaxed": 0.39}, "barrier_eV": {"r²SCAN": 0.61, "HSE06": 0.65, "DD-PBE0": 0.65, "HISS": 0.78, "HSE06, relaxed": 0.65}, "barrier's_range_across_methods": {"eV": 0.17, "percent_of_their_mean": 25}, "zero-point_change_eV": -0.04, "rates": {"100 °C": {"prefactor_THz": 16.0, "log10_of_the_rate_per_second": {"r²SCAN": 5.0, "HSE06": 4.5, "DD-PBE0": 4.4, "HISS": 2.7, "HSE06, relaxed": 4.4}, "range_in_decades": 2.3}, "250 °C": {"prefactor_THz": 14.0, "log10_of_the_rate_per_second": {"r²SCAN": 7.3, "HSE06": 6.9, "DD-PBE0": 6.9, "HISS": 5.7, "HSE06, relaxed": 6.9}, "range_in_decades": 1.6}, "400 °C": {"prefactor_THz": 13.0, "log10_of_the_rate_per_second": {"r²SCAN": 8.6, "HSE06": 8.3, "DD-PBE0": 8.2, "HISS": 7.3, "HSE06, relaxed": 8.2}, "range_in_decades": 1.3}}}, {"hop": "the spare oxide ion moves on", "the_spare's_place_moves,_whichever_O_takes_it,_by_Å": 4.53, "saddles_on_the_way": 3, "film's_change": {"furthest_move": "O by 1.56 Å", "move_over_0.5_Å": "7 O, 3 Zn and 3 In", "bonds_broken": "6 In–O and 4 Zn–O", "bonds_made": "5 In–O and 6 Zn–O"}, "saddle": {"its_unstable_mode_moves_most": "O", "moving_O's_metals": "Zn at 1.92 Å (4 O), In at 2.01 Å (4 O), In at 2.10 Å (6 O)", "atoms_within_3.5_Å_of_the_moving_O_xyz": "O 0.00 0.00 0.00; Zn 1.61 -0.94 -0.44; In -1.52 -1.27 -0.37; In -0.53 2.03 -0.20; O -1.52 1.46 1.61; O 0.72 -1.76 -1.98; O -0.96 -2.28 1.46; O 0.37 2.05 -2.17; In -0.54 0.23 3.01; O 2.99 0.44 -0.73; O 1.33 2.70 0.79; O 2.47 -1.90 1.05; O -2.34 1.95 -1.58; O -3.43 -0.55 0.17", "imaginary_wavenumber_cm⁻¹": 76}, "end": {"it_is": "an oxide ion", "its_anions": [{"atom": "O", "its_metals_(and_how_many_O_each_has)": "Zn at 1.95 Å (4 O), In at 2.13 Å (5 O), In at 2.19 Å (6 O), In at 2.28 Å (6 O)", "Bader_charge_e": -1.28}]}, "end_over_the_start_eV": {"r²SCAN": 0.59, "HSE06": 0.45, "DD-PBE0": 0.46, "HISS": 0.49, "HSE06, relaxed": 0.44}, "barrier_eV": {"r²SCAN": 0.75, "HSE06": 0.6, "DD-PBE0": 0.61, "HISS": 0.64, "HSE06, relaxed": 0.6}, "barrier's_range_across_methods": {"eV": 0.16, "percent_of_their_mean": 24}, "zero-point_change_eV": 0.02, "rates": {"100 °C": {"prefactor_THz": 0.59, "log10_of_the_rate_per_second": {"r²SCAN": 1.6, "HSE06": 3.6, "DD-PBE0": 3.5, "HISS": 3.1, "HSE06, relaxed": 3.7}, "range_in_decades": 2.1}, "250 °C": {"prefactor_THz": 0.65, "log10_of_the_rate_per_second": {"r²SCAN": 4.5, "HSE06": 6.0, "DD-PBE0": 5.9, "HISS": 5.6, "HSE06, relaxed": 6.1}, "range_in_decades": 1.5}, "400 °C": {"prefactor_THz": 0.68, "log10_of_the_rate_per_second": {"r²SCAN": 6.2, "HSE06": 7.3, "DD-PBE0": 7.2, "HISS": 7.0, "HSE06, relaxed": 7.4}, "range_in_decades": 1.2}}, "notes": ["Much of the cell rearranges on the way, so its barrier and prefactor may depend strongly on the cell's size."]}], "barriers_of_the_other_hops_that_were_found,_in_r²SCAN_at_the_lower_cutoff_eV": [0.97, 1.13, 1.26], "notes": ["r²SCAN's search also met a minimum 0.66 eV under the start, with the defect 5.8 Å away and 13 of the atoms moved by over 0.5 Å. That may be a gain of the film's own."]}, {"charge": "0", "start": {"it_is": "a peroxide ion", "bonds": ["O–O at 1.469 Å"], "its_anions": [{"atom": "O", "its_metals_(and_how_many_O_each_has)": "Ga at 1.87 Å (4 O), In at 2.20 Å (6 O)", "Bader_charge_e": -0.76}, {"atom": "O", "its_metals_(and_how_many_O_each_has)": "Zn at 1.98 Å (4 O), Zn at 2.07 Å (6 O)", "Bader_charge_e": -0.68}]}, "other_charges'_lowest_forms,_with_electrons_at_the_conduction_edge": {"−1": {"away_Å": 5.2, "over_this_start,_with_that_move_but_no_barrier_eV": {"HSE06, relaxed": -0.31}}, "−2": {"away_Å": 5.2, "over_this_start,_with_that_move_but_no_barrier_eV": {"r²SCAN": -0.9, "HSE06": -1.01, "DD-PBE0": -1.65, "HISS": -1.85, "HSE06, relaxed": -1.04}}}, "search": "36 relaxations at neighbouring places, 20 NEBs and 20 saddles, some of which may be the same", "hops": [{"hop": "the O–O bond passes to another pair of O", "saddles_on_the_way": 1, "film's_change": {"furthest_move": "O by 2.11 Å", "move_over_0.5_Å": "3 O", "bonds_broken": "2 Zn–O", "bonds_made": "1 Ga–O and 3 Zn–O"}, "saddle": {"its_unstable_mode_moves_most": "O", "bonds": ["O–O at 1.979 Å", "O–O at 1.988 Å"], "its_anions": [{"atom": "O", "its_metals_(and_how_many_O_each_has)": "Ga at 1.89 Å (4 O), Zn at 2.19 Å (5 O), In at 2.35 Å (6 O), Zn at 2.47 Å (5 O)", "Bader_charge_e": -1.07}, {"atom": "O", "its_metals_(and_how_many_O_each_has)": "Ga at 1.90 Å (5 O), Zn at 2.00 Å (5 O), In at 2.17 Å (6 O)", "Bader_charge_e": -1.01}, {"atom": "O", "its_metals_(and_how_many_O_each_has)": "Zn at 2.04 Å (5 O), Ga at 2.07 Å (5 O), Zn at 2.11 Å (5 O)", "Bader_charge_e": -0.73}], "moving_O's_metals": "Zn at 2.04 Å (5 O), Ga at 2.07 Å (5 O), Zn at 2.11 Å (5 O)", "atoms_within_3.5_Å_of_the_moving_O_xyz": "O 0.00 0.00 0.00; O 0.32 -1.36 -1.40; O -0.44 1.32 1.42; Zn 2.02 -0.28 0.03; Ga -1.06 1.75 -0.33; Zn -0.78 -0.60 1.87; O -1.03 1.40 -2.16; Ga -1.09 -2.45 -0.78; O 1.95 -1.47 1.59; O -1.31 -2.36 1.10; Zn 0.50 0.19 -2.93; O 2.46 1.58 0.66; O 0.23 3.13 -0.38; O 2.26 1.06 -2.35; Zn 2.09 2.53 -1.05; O -2.66 -1.72 -1.46", "imaginary_wavenumber_cm⁻¹": 262}, "end": {"it_is": "a peroxide ion", "bonds": ["O–O at 1.543 Å"], "its_anions": [{"atom": "O", "its_metals_(and_how_many_O_each_has)": "Ga at 2.10 Å (5 O), In at 2.14 Å (6 O), Zn at 2.38 Å (5 O)", "Bader_charge_e": -0.7}, {"atom": "O", "its_metals_(and_how_many_O_each_has)": "Ga at 1.92 Å (5 O), Zn at 1.96 Å (5 O), Zn at 2.30 Å (5 O)", "Bader_charge_e": -0.76}]}, "end_over_the_start_eV": {"r²SCAN": 0.08, "HSE06": 0.13, "DD-PBE0": 0.13, "HISS": 0.2, "HSE06, relaxed": 0.11}, "barrier_eV": {"r²SCAN": 0.69, "HSE06": 1.18, "DD-PBE0": 1.21, "HISS": 1.62, "HSE06, relaxed": 1.17}, "barrier's_range_across_methods": {"eV": 0.93, "percent_of_their_mean": 79}, "zero-point_change_eV": -0.06, "rates": {"100 °C": {"prefactor_THz": 22.0, "log10_of_the_rate_per_second": {"r²SCAN": 4.0, "HSE06": -2.6, "DD-PBE0": -3.0, "HISS": -8.5, "HSE06, relaxed": -2.4}, "range_in_decades": 12.5}, "250 °C": {"prefactor_THz": 16.0, "log10_of_the_rate_per_second": {"r²SCAN": 6.5, "HSE06": 1.9, "DD-PBE0": 1.5, "HISS": -2.4, "HSE06, relaxed": 1.9}, "range_in_decades": 8.9}, "400 °C": {"prefactor_THz": 14.0, "log10_of_the_rate_per_second": {"r²SCAN": 8.0, "HSE06": 4.3, "DD-PBE0": 4.1, "HISS": 1.0, "HSE06, relaxed": 4.4}, "range_in_decades": 6.9}}}], "barriers_of_the_other_hops_that_were_found,_in_r²SCAN_at_the_lower_cutoff_eV": [0.81, 1.15, 1.36, 1.58, 1.66, 1.7], "notes": ["In r²SCAN, HSE06, DD-PBE0, HISS and relaxed HSE06, another charge's lowest form lies under the top of every hop that was found, so it may sooner change its charge in a film that has free electrons. Doing so in place may take more."]}], "note_on_the_runs": "A run of rough relaxations has up to four, with the time of all and the steps of the longest.", "run_times": ["rough r²SCAN relaxations of a search, in our DFT code, 21 runs (169 atoms): 320 to 2,867 s each on 4 vCPUs (AMD EPYC, AMD EPYC 9755, Intel Xeon).", "rough r²SCAN bands, with their saddles and descents, in our DFT code, 44 runs (169 atoms): 135 to 6,281 s each on 4 vCPUs (AMD EPYC, AMD EPYC 9755, Intel Xeon).", "r²SCAN saddle search and single point, in our DFT code, 3 runs (169 atoms): 300 to 405 s each on 8 vCPUs (AMD EPYC, Intel Xeon).", "single points in HSE06, DD-PBE0, HISS, with the search for lower states, in our DFT code, 5 runs (169 atoms): 38 to 63 s each on one H100.", "HSE06 saddle search and single point, in our DFT code (169 atoms): 1,037 s on 16 vCPUs (Intel Xeon 6975P-C).", "r²SCAN relaxation and single point, in our DFT code, 3 runs (169 atoms): 222 to 303 s each on 8 vCPUs (AMD EPYC, Intel Xeon).", "HSE06 relaxation and single point, in our DFT code, 3 runs (169 atoms): 21 to 52 s each on one H100.", "the whole cell's rough r²SCAN force constants, by finite differences, in our DFT code, 5 runs (169 atoms): 187 to 233 s each on one H100.", "HSE06 saddle search and single point, in our DFT code, 2 runs (169 atoms): 34 to 35 s each on one H100.", "single points in HSE06, DD-PBE0, HISS, with the search for lower states, in our DFT code (169 atoms): 1,180 s on 16 vCPUs (AMD EPYC 9755)."]}